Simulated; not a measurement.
{"material": "R-3m AgScO₂(0001) on P6₃/mmc BN(0001)", "family": "junctions of semiconductors and insulators", "design": {"substrate": "BN", "film": "AgScO2", "fit": 1}, "method": "One abrupt interface between two stoichiometric slabs in vacuum, at 0 K, with the film strained to the substrate. Indices are on the axes of each space group's standard setting. Each crystal was relaxed beforehand in r²SCAN+rVV10 in VASP. The learned potential PET-MAD ranked its faces and endings, and with D3 chose the arrangement, and but for magnetic metals and some other magnets set the film's thinning and inner displacements and each slab's far face, which DFT holds as they are. r²SCAN+rVV10 in our DFT code (PAW, 480 eV, dipole correction) relaxed up to 6 Å on each side of the interface, and the same atoms of each slab alone, for up to three pairs of endings. The values are those of the pair with the highest work of separation less the cost of its two cuts, which is the potential's less what the bare slabs gain in DFT. Band edges are those of the unstrained bulk crystals in HSE06, plus any spin–orbit shift from r²SCAN in VASP, lined up by the atoms' potentials in each slab's middle, and followed to the interface along any field there.", "check_against_measurements": {"summary": "The valence offsets were compared with published measurements on 103 pairs, whatever face was measured, and the conduction offsets on 40, many of them derived from measured gaps. They were 0.91 and 0.93 eV off (root mean square). Half of the valence offsets were within 0.38 eV, but 19 missed by over 1 eV, and the worst by 3.9 eV. Sorted afterwards, those with a face that is said to be made neutral by a partly filled plane, or with a warning of a field, did no better than predicting no change, and those with a gap of over 6 eV were about 1.2 eV off. The work and the dipole are unchecked. About a fifth of the library was added after this comparison: most of its magnets, ordered alloys and semimetals, every crystal of over 24 atoms, and those with Pr, Nd or a noble gas.", "properties": {"valence offset": {"bar": "missed, with a mean error in a change of 0.92 eV, against a bar of 0.35 and 1.76 for predicting no change", "least_change_taken_as_resolved": "0.95 eV"}, "conduction offset": {"bar": "missed, with a mean error in a change of 0.70 eV, against a bar of 0.35 and 1.42 for predicting no change", "least_change_taken_as_resolved": "0.95 eV"}}}, "known_limit": "Our DFT code often warns that a k-mesh, which is shifted off Γ, lacks the crystal's symmetry. For 107 bulk crystals with that warning, the HSE06 gaps were within 0.1 eV of VASP's. Its effect on the slabs is untested.", "warnings": ["Nothing tests how far the two crystals would react in time, or whether this interface could be grown. Other faces, endings or oxygen contents can give very different values."], "caution": "Some of these results are doubtful; see the notes after them.", "substrate": {"formula": "BN", "space_group": "P6_3/mmc", "lattice_lengths_A": [2.502, 2.502, 6.471], "face": "(0001)", "cells_in_the_ending": 1, "outer_planes_before_relaxing": "BN, BN at 3.2 Å", "on_the_relaxed_bare_face": "each element's outermost atom lies at a depth of 0.0 Å for B and 0.0 Å for N", "hse06_gap_eV": 5.52, "r2scan_rvv10_gap_without_spin_orbit_coupling_eV": 4.72, "spin_orbit_coupling_included": false, "bare_ionisation_energy_eV": 6.58, "bare_electron_affinity_eV": 1.07}, "film": {"formula": "AgScO2", "space_group": "R-3m", "lattice_lengths_A": [3.199, 3.199, 18.572], "face": "(0001)", "cells_in_the_ending": 2, "outer_planes_before_relaxing": "Ag, O₂ at 2.1 Å", "on_the_relaxed_bare_face": "each element's outermost atom lies at a depth of 0.0 Å for Ag, 1.3 Å for O and 2.3 Å for Sc", "note": "The lattice lengths are the unstrained crystal's, and the bare levels the strained film's.", "hse06_gap_eV": 3.52, "r2scan_rvv10_gap_without_spin_orbit_coupling_eV": 2.52, "spin_orbit_coupling_included": true, "bare_ionisation_energy_eV": 4.82, "bare_electron_affinity_eV": 1.29}, "fit": "4 cells of AgScO₂(0001) on 7 of BN(0001), with [2-1-10] along [5-4-10], in 38.0 Å² and 132 atoms; the film is strained by +3.5% and +3.5% in the plane and −1.4% along its normal", "values": {"valence_offset_eV": 2.39, "conduction_offset_eV": 0.4, "work_of_separation_J_per_m2": 0.59, "shortest_distance_across_A": 2.45, "interface_dipole_eV": 0.62, "alignment": "staggered (type II), with the lower conduction edge in BN and the higher valence edge in AgScO₂"}, "standard_errors": {}, "definitions": {"valence_offset_eV": "The film's valence edge less the substrate's.", "conduction_offset_eV": "The film's conduction edge less the substrate's.", "work_of_separation_J_per_m2": "The energy to part the interface into two relaxed slabs, with the film still strained.", "shortest_distance_across_A": "The shortest distance between an atom of the substrate and one of the film.", "interface_dipole_eV": "How far joining raises the film's levels against the substrate's, from where a common vacuum level puts them."}, "search": ["the learned potential PET-MAD, with D3's dispersion, relaxed 32 placings, and has a work of separation of 0.59 J/m² for this one", "BN ends, before relaxing and in one cell of its face, in BN, BN at 3.2 Å", "AgScO₂(0001) is made neutral by a partly filled outer plane, and ends, before relaxing and in 2 cells of its face, in Ag, O₂ at 2.1 Å"], "other_endings": [], "bonding": "shortest distance across 2.45 Å (Ag–N, the film's atom first); contacts within 1.17 times their covalent radii and 0.7 Å of both atoms' shortest: Ag–N 5.3 per nm² at 2.45–2.49 Å, Ag–B 5.3 per nm² at 2.56–2.57 Å", "structure": {"cell_A": [[-1.251, 6.501, 0.0], [-5.005, -4.334, 0.0], [0.0, 0.0, 50.4]], "symbols": "B N B N B N B N B N B N B N B N B N B N B N B N B N B N B N B N B N B N B N B N B N B N B N B N B N B N B N B N B N B N B N B N B N B N B N B N B N B N B N B N B N B N Ag O O Sc Sc O O Ag Ag O O Sc Sc O O Ag Ag O O Sc Sc O O Ag Ag O O Sc Sc O O Ag Ag O O Sc Sc O O Ag Ag O O Sc Sc O O Ag", "substrate_atoms": 84, "positions_from_the_learned_potential_A": [[-3.74, -0.72, 7.27], [-2.49, -1.44, 7.27], [-2.51, -1.45, 10.59], [-3.76, -0.73, 10.59], [-3.75, -0.72, 13.96], [-2.5, -1.44, 13.96], [-2.5, -1.44, 17.2], [-3.75, -0.72, 17.2], [-3.74, -0.71, 20.55], [-2.49, -1.44, 20.55], [-2.49, -1.44, 23.87], [-3.74, -0.72, 23.86], [-4.99, 1.44, 7.27], [-3.74, 0.72, 7.27], [-3.76, 0.71, 10.59], [-5.01, 1.44, 10.59], [-5.0, 1.44, 13.96], [-3.75, 0.72, 13.96], [-3.75, 0.72, 17.2], [-5.0, 1.44, 17.2], [-4.99, 1.45, 20.55], [-3.74, 0.73, 20.55], [-3.75, 0.71, 23.89], [-4.99, 1.44, 23.85], [-2.49, 1.44, 7.27], [-1.23, 0.72, 7.27], [-1.26, 0.71, 10.59], [-2.51, 1.44, 10.59], [-2.5, 1.44, 13.96], [-1.25, 0.72, 13.96], [-1.25, 0.72, 17.2], [-2.5, 1.44, 17.2], [-2.49, 1.45, 20.55], [-1.23, 0.73, 20.55], [-1.24, 0.71, 23.91], [-2.49, 1.44, 23.92], [-3.74, 3.61, 7.27], [-2.49, 2.89, 7.27], [-2.51, 2.88, 10.59], [-3.76, 3.6, 10.59], [-3.75, 3.61, 13.96], [-2.5, 2.89, 13.96], [-2.5, 2.89, 17.2], [-3.75, 3.61, 17.2], [-3.74, 3.62, 20.55], [-2.49, 2.9, 20.55], [-2.48, 2.9, 23.9], [-3.74, 3.62, 23.87], [-4.99, -2.89, 7.27], [-4.99, 2.89, 7.27], [-5.01, 2.88, 10.59], [-5.01, -2.9, 10.59], [-5.0, -2.89, 13.96], [-5.0, 2.89, 13.96], [-5.0, 2.89, 17.2], [-5.0, -2.89, 17.2], [-4.99, -2.88, 20.55], [-4.99, 2.9, 20.55], [-4.98, 2.89, 23.9], [-4.99, -2.89, 23.91], [-1.23, 3.61, 7.27], [-4.99, -1.44, 7.27], [-5.01, -1.45, 10.59], [-1.26, 3.6, 10.59], [-1.25, 3.61, 13.96], [-5.0, -1.44, 13.96], [-5.0, -1.44, 17.2], [-1.25, 3.61, 17.2], [-1.23, 3.62, 20.55], [-4.99, -1.44, 20.55], [-4.99, -1.43, 23.88], [-1.23, 3.62, 23.85], [-1.23, -0.72, 7.27], [-1.23, 5.06, 7.27], [-1.26, 5.05, 10.59], [-1.26, -0.73, 10.59], [-1.25, -0.72, 13.96], [-1.25, 5.06, 13.96], [-1.25, 5.06, 17.2], [-1.25, -0.72, 17.2], [-1.24, -0.71, 20.55], [-1.24, 5.07, 20.55], [-1.24, 5.06, 23.86], [-1.24, -0.72, 23.87], [-1.41, 5.45, 43.13], [-2.0, 3.75, 41.74], [-1.39, 0.47, 41.84], [-2.62, 1.96, 40.85], [-5.15, -0.26, 40.73], [-1.37, 5.57, 39.81], [-0.76, 2.26, 39.82], [-0.76, 2.29, 37.76], [-1.38, 5.54, 37.76], [-0.75, 2.29, 35.69], [-1.38, 5.54, 35.69], [-1.38, 0.48, 34.71], [-2.01, 3.73, 34.71], [-5.13, -0.24, 33.72], [-2.63, 1.93, 33.72], [-2.63, 1.92, 31.65], [-5.13, -0.24, 31.65], [-2.65, 1.89, 29.61], [-5.13, -0.21, 29.59], [-1.39, 5.51, 28.56], [-0.75, 2.31, 28.69], [-2.02, 3.7, 27.67], [-4.5, 1.6, 27.57], [-2.57, 2.05, 26.22], [-3.29, 0.03, 43.13], [-3.88, -1.67, 41.74], [-4.51, 1.55, 41.84], [-4.5, -3.46, 40.85], [-2.02, -1.35, 40.73], [-3.25, 0.15, 39.81], [-3.89, 3.35, 39.82], [-3.88, 3.37, 37.76], [-3.26, 0.12, 37.76], [-3.88, 3.37, 35.69], [-3.26, 0.12, 35.69], [-4.51, 1.56, 34.71], [-3.88, -1.69, 34.71], [-2.01, -1.32, 33.72], [-4.51, -3.49, 33.72], [-4.51, -3.49, 31.65], [-2.01, -1.33, 31.65], [-4.52, -3.53, 29.61], [-2.0, -1.3, 29.59], [-3.27, 0.09, 28.56], [-3.88, 3.39, 28.68], [-3.89, -1.71, 27.67], [-1.37, 0.51, 27.6], [-4.49, -3.37, 26.22]], "relaxed_positions_A": [[-3.74, -0.72, 7.27], [-2.49, -1.44, 7.27], [-2.51, -1.45, 10.59], [-3.76, -0.73, 10.59], [-3.75, -0.72, 13.96], [-2.5, -1.44, 13.96], [-2.5, -1.44, 17.2], [-3.75, -0.72, 17.2], [-3.74, -0.71, 20.52], [-2.49, -1.44, 20.51], [-2.47, -1.43, 23.81], [-3.72, -0.71, 23.81], [-4.99, 1.44, 7.27], [-3.74, 0.72, 7.27], [-3.76, 0.71, 10.59], [-5.01, 1.44, 10.59], [-5.0, 1.44, 13.96], [-3.75, 0.72, 13.96], [-3.75, 0.72, 17.2], [-5.0, 1.44, 17.2], [-4.99, 1.45, 20.52], [-3.74, 0.73, 20.52], [-3.73, 0.73, 23.83], [-4.97, 1.45, 23.79], [-2.49, 1.44, 7.27], [-1.23, 0.72, 7.27], [-1.26, 0.71, 10.59], [-2.51, 1.44, 10.59], [-2.5, 1.44, 13.96], [-1.25, 0.72, 13.96], [-1.25, 0.72, 17.2], [-2.5, 1.44, 17.2], [-2.49, 1.45, 20.52], [-1.23, 0.73, 20.52], [-1.22, 0.72, 23.84], [-2.47, 1.46, 23.86], [-3.74, 3.61, 7.27], [-2.49, 2.89, 7.27], [-2.51, 2.88, 10.59], [-3.76, 3.6, 10.59], [-3.75, 3.61, 13.96], [-2.5, 2.89, 13.96], [-2.5, 2.89, 17.2], [-3.75, 3.61, 17.2], [-3.74, 3.62, 20.52], [-2.49, 2.9, 20.52], [-2.47, 2.91, 23.83], [-3.72, 3.63, 23.77], [-4.99, -2.89, 7.27], [-4.99, 2.89, 7.27], [-5.01, 2.88, 10.59], [-5.01, -2.9, 10.59], [-5.0, -2.89, 13.96], [-5.0, 2.89, 13.96], [-5.0, 2.89, 17.2], [-5.0, -2.89, 17.2], [-4.99, -2.88, 20.52], [-4.99, 2.9, 20.52], [-4.96, 2.9, 23.81], [-4.97, -2.88, 23.83], [-1.23, 3.61, 7.27], [-4.99, -1.44, 7.27], [-5.01, -1.45, 10.59], [-1.26, 3.6, 10.59], [-1.25, 3.61, 13.96], [-5.0, -1.44, 13.96], [-5.0, -1.44, 17.2], [-1.25, 3.61, 17.2], [-1.23, 3.62, 20.52], [-4.99, -1.44, 20.52], [-4.97, -1.42, 23.82], [-1.21, 3.63, 23.79], [-1.23, -0.72, 7.27], [-1.23, 5.06, 7.27], [-1.26, 5.05, 10.59], [-1.26, -0.73, 10.59], [-1.25, -0.72, 13.96], [-1.25, 5.06, 13.96], [-1.25, 5.06, 17.2], [-1.25, -0.72, 17.2], [-1.23, -0.71, 20.52], [-1.23, 5.07, 20.51], [-1.22, 5.07, 23.8], [-1.22, -0.71, 23.8], [-1.43, 5.44, 43.17], [-2.02, 3.74, 41.78], [-1.41, 0.46, 41.87], [-2.65, 1.95, 40.88], [-5.17, -0.28, 40.76], [-1.39, 5.56, 39.84], [-0.79, 2.25, 39.85], [-0.78, 2.27, 37.79], [-1.4, 5.52, 37.79], [-0.77, 2.27, 35.73], [-1.4, 5.52, 35.73], [-1.4, 0.47, 34.74], [-2.03, 3.72, 34.74], [-5.15, -0.25, 33.75], [-2.65, 1.91, 33.75], [-2.65, 1.91, 31.69], [-5.16, -0.25, 31.69], [-2.67, 1.88, 29.63], [-5.15, -0.22, 29.62], [-1.41, 5.5, 28.57], [-0.77, 2.29, 28.74], [-2.04, 3.68, 27.68], [-4.52, 1.59, 27.58], [-2.58, 2.04, 26.23], [-3.31, 0.02, 43.17], [-3.9, -1.68, 41.78], [-4.54, 1.54, 41.87], [-4.52, -3.47, 40.88], [-2.04, -1.36, 40.76], [-3.27, 0.14, 39.84], [-3.91, 3.34, 39.85], [-3.9, 3.36, 37.79], [-3.28, 0.11, 37.79], [-3.9, 3.36, 35.73], [-3.28, 0.11, 35.73], [-4.53, 1.55, 34.74], [-3.9, -1.7, 34.74], [-2.03, -1.34, 33.75], [-4.53, -3.5, 33.75], [-4.53, -3.51, 31.69], [-2.03, -1.34, 31.69], [-4.54, -3.55, 29.63], [-2.01, -1.31, 29.62], [-3.29, 0.08, 28.58], [-3.9, 3.38, 28.72], [-3.92, -1.72, 27.7], [-1.39, 0.49, 27.61], [-4.51, -3.34, 26.24]], "largest_force_eV_per_A": 0.031}, "notes_on_the_results": {"warnings": ["In the slab of AgScO₂, the elements' potentials have shifted from the bulk's by amounts that differ by 0.48 eV, and their mean places its edges.", "AgScO₂'s bare levels, and so the dipole, are those of its partly filled plane, and may be far from a real surface's. So may the line-up, where the crystals hardly bond.", "The joined cell has rearranged, moving an atom of Ag in AgScO₂ by 1.9 Å, and another search could end elsewhere.", "Alone, the slab of AgScO₂ has rearranged, moving an atom of Ag by 1.9 Å, much as in the joined cell. Its bare levels are that slab's, and the work is measured against it."]}, "run_times": ["structure search with the learned potential PET-MAD and D3 (132 atoms): 563 s on 16 vCPUs (AMD EPYC).", "r²SCAN+rVV10 potentials and edges of a bulk crystal in our DFT code, 2 runs (4 atoms): 3 to 5 s each on 16 vCPUs (AMD EPYC).", "HSE06 band edges of a bulk crystal in our DFT code, 2 runs (4 atoms): 4 to 9 s each on 16 vCPUs (AMD EPYC).", "r²SCAN+rVV10 relaxation of a slab in our DFT code, 3 runs (48 to 132 atoms): 26 to 424 s each on 16 vCPUs (AMD EPYC).", "r²SCAN+rVV10 single point of a slab in our DFT code, 3 runs (48 to 132 atoms): 18 to 66 s each on 16 vCPUs (AMD EPYC)."]}